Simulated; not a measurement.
{"property": "wetting of a surface by a metal: the energies of its first pseudomorphic layers", "metal": "Re", "substrate": "Cu(110)", "series": ["Whole layers on Cu(110), by the metal", "Whole layers of Re, by the substrate"], "slab": "The slab was cut from the bulk crystal, and its lowest 3 atoms are held. Its cell has 11 atoms.", "method": "Plane-wave PAW DFT, with a dipole correction, a 19×13 k-mesh and 0.15 eV of Gaussian smearing, from which the energies are extrapolated to none. r²SCAN+rVV10 (cutoff 450 eV) chose the structures. PBEsol (420 eV), rev-vdW-DF2 (420 eV) and RPBE (420 eV) relaxed those again wherever they give a value, with no wider search. Each of these has its own lattice constant. In the DFT code each final energy had a search for lower electronic states with collinear spins, which doesn't try every magnetic order. There is no spin–orbit, zero-point or thermal term, and no vibrations were calculated. The free atom is in each method's lowest state, which needn't be the real atom's.", "search": "Each layer has one atom in the face's smallest cell. It was relaxed from each deep hollow of the best stack so far. The stacks of two and three were also built whole on the clean slab, with each layer in either of its two deepest places, and relaxed. Each method then relaxed the best again from a shifted start with no symmetry, while the other places may be saddles. The buried layer began as the first, with its atom and the substrate's top one swapped. The face's smallest cell allows nothing with a longer period, such as a slightly denser or looser layer, a dislocation, a ripple, or an alloy or antiferromagnetic order within a layer, any of which could lie lower. The clean face is unreconstructed too, which favours wetting where the real one reconstructs.", "definitions": "A layer's energy is the best stack's with it less the best without it, for each atom, over the unstrained bulk metal. If the first is negative, a whole layer is lower than large islands on this bare surface, so the metal wets it in equilibrium. If it's positive, this pseudomorphic layer alone doesn't wet.", "known_errors": "This method missed our own mark against measurements. In r²SCAN+rVV10 the first layer's sign gave the observed growth in 29 of 35 pairs, and wrongly said 'wets' in 1 and 'does not wet' in 5, while guessing that metals alone are wetted gets 29. Most of the latter misses are cobalt's. Real growth needn't be in equilibrium, and no nitride or carbide was among those pairs. On twelve of their own faces, metals' layers, which should be zero, were within 0.04 eV of it (about 1% of their cohesive energies). The smallest cell can hold a layer that isn't stable. ", "layers'_energies_over_the_bulk_metal_eV": {"layer 1": {"r²SCAN+rVV10": 2.16, "PBEsol": 2.14, "rev-vdW-DF2": 2.17, "RPBE": 2.22}, "layer 2": {"r²SCAN+rVV10": -0.14, "PBEsol": -0.13, "rev-vdW-DF2": -0.24, "RPBE": -0.41}, "layer 3": {"r²SCAN+rVV10": 0.88, "PBEsol": 0.79, "rev-vdW-DF2": 0.71, "RPBE": 0.56}}, "agreement_on_the_sign": {"layer 1": "all 4 methods agree", "layer 2": "all 4 methods agree", "layer 3": "all 4 methods agree"}, "first_layer's_change_of_the_surface_energy_J_per_m2": {"r²SCAN+rVV10": 3.85, "PBEsol": 3.82, "rev-vdW-DF2": 3.78, "RPBE": 3.73}, "first_layer's_binding_against_free_atoms_eV": {"r²SCAN+rVV10": 5.8, "PBEsol": 6.64, "rev-vdW-DF2": 5.91, "RPBE": 4.82}, "first_layer_buried_under_the_substrate's_top_layer_over_lying_on_it_eV": {"r²SCAN+rVV10": -0.9, "PBEsol": -0.92, "rev-vdW-DF2": -0.91, "RPBE": -0.95}, "free_atom's_unpaired_electrons": {"r²SCAN+rVV10": 5.0, "PBEsol": 5.0, "rev-vdW-DF2": 5.0, "RPBE": 5.0}, "bulk_metal_cohesive_energy_eV": {"r²SCAN+rVV10": 7.96, "PBEsol": 8.79, "rev-vdW-DF2": 8.08, "RPBE": 7.04}, "in_r²SCAN+rVV10": {"surface_cell_ang": [[2.518, 0.0], [0.0, 3.561]], "bulk_metal": "hcp, with a = 2.752 Å and c = 4.453 Å", "principal_strains_of_the_layers_percent": {"against fcc (110) at the same volume per atom": [-8.2, -8.2]}, "clean_slab": {"work_function_eV": 4.39}, "with 1 layer": {"neighbours_beneath_from_the_first_layer_up": ["4 Cu at 2.56 Å and 1 Cu at 2.65 Å, and straight above Cu at a depth of 2.65 Å"], "bader_charges_from_the_first_layer_up_e": [0.02], "Hirshfeld_moments_from_the_first_layer_up_muB": [0.73], "top_layer's_d_band_centre_within_-10_to_8_eV_of_the_Fermi_level_eV": -0.99, "work_function_eV": 5.11, "atoms_ang": ["Cu 0.000 0.000 2.000", "Cu 1.259 1.780 3.259", "Cu 0.000 0.000 4.518", "Cu 1.259 1.780 5.777", "Cu 0.000 0.000 7.039", "Cu 1.259 1.780 8.296", "Cu 0.000 0.000 9.559", "Cu 1.259 1.780 10.819", "Cu 0.000 0.000 12.079", "Cu 1.259 1.780 13.335", "Cu 0.000 0.000 14.655", "Re 1.259 1.780 15.989"]}, "with 2 layers": {"neighbours_beneath_from_the_first_layer_up": ["2 Cu at 2.64 Å, 2 Cu at 2.72 Å and 1 Cu at 2.76 Å, and straight above Cu at a depth of 2.76 Å", "2 Re at 2.43 Å and 2 Re at 2.80 Å"], "bader_charges_from_the_first_layer_up_e": [0.06, -0.02], "Hirshfeld_moments_from_the_first_layer_up_muB": [0.0, 0.0], "top_layer's_d_band_centre_within_-10_to_8_eV_of_the_Fermi_level_eV": -1.22, "work_function_eV": 5.09, "atoms_ang": ["Cu 0.000 0.000 2.000", "Cu 1.259 1.780 3.259", "Cu 0.000 0.000 4.518", "Cu 1.259 1.780 5.776", "Cu 0.001 0.000 7.034", "Cu 1.258 1.781 8.293", "Cu 0.001 0.001 9.549", "Cu 1.261 1.782 10.813", "Cu 0.000 0.001 12.058", "Cu 1.273 1.782 13.348", "Cu 0.029 0.002 14.549", "Re 1.212 1.781 16.105", "Re 2.858 3.562 17.504"]}, "with 3 layers": {"neighbours_beneath_from_the_first_layer_up": ["4 Cu at 2.64 Å and 1 Cu at 2.72 Å, and straight above Cu at a depth of 2.72 Å", "4 Re at 2.66 Å and 1 Cu at 3.00 Å, and straight above Cu at a depth of 3.00 Å", "4 Re at 2.56 Å and 1 Re at 2.86 Å, and straight above Re at a depth of 2.86 Å"], "bader_charges_from_the_first_layer_up_e": [0.04, 0.08, -0.07], "Hirshfeld_moments_from_the_first_layer_up_muB": [0.0, 0.0, 0.0], "top_layer's_d_band_centre_within_-10_to_8_eV_of_the_Fermi_level_eV": -0.95, "work_function_eV": 4.94, "atoms_ang": ["Cu 0.000 0.000 2.000", "Cu 1.259 1.780 3.259", "Cu 0.000 0.000 4.518", "Cu 1.257 1.780 5.774", "Cu -0.004 0.000 7.032", "Cu 1.252 1.780 8.289", "Cu -0.010 0.000 9.546", "Cu 1.247 1.780 10.809", "Cu -0.014 0.000 12.059", "Cu 1.241 1.780 13.333", "Cu -0.020 0.000 14.570", "Re 1.239 1.780 16.052", "Re 2.497 3.561 17.570", "Re 3.757 5.341 18.909"]}, "with the buried layer": {"top_atoms_ang": ["Cu 0.000 0.000 12.102", "Cu 1.259 1.780 13.349", "Re 0.000 0.000 14.818", "Cu 1.259 1.780 16.128"]}}, "run_times": ["r²SCAN+rVV10 relaxation of a bulk metal in the DFT code, 2 runs (1 to 2 atoms): 8 to 15 s each on 8 vCPUs (AMD EPYC).", "r²SCAN+rVV10 relaxation of a clean slab (11 atoms): 84 s on 16 vCPUs (AMD EPYC).", "r²SCAN+rVV10 relaxation of whole layers, with the search for lower states, in the DFT code, 18 runs (12 to 14 atoms): 184 to 1,946 s each on 8 vCPUs (AMD EPYC, AMD EPYC 9755, Intel Xeon).", "r²SCAN+rVV10 relaxation of whole layers from a shifted start, with no symmetry, in the DFT code, 4 runs (12 to 14 atoms): 138 to 183 s each on 8 vCPUs (AMD EPYC).", "PBEsol relaxation of a bulk metal in the DFT code, 2 runs (1 to 2 atoms): 7 to 9 s each on 8 vCPUs (AMD EPYC).", "PBEsol relaxation of a clean slab (11 atoms): 15 s on 16 vCPUs (AMD EPYC).", "PBEsol relaxation of whole layers, with the search for lower states, in the DFT code, 4 runs (12 to 14 atoms): 81 to 189 s each on 8 vCPUs (AMD EPYC).", "PBEsol relaxation of whole layers from a shifted start, with no symmetry, in the DFT code, 4 runs (12 to 14 atoms): 58 to 136 s each on 8 vCPUs (AMD EPYC).", "rev-vdW-DF2 relaxation of a bulk metal in the DFT code, 2 runs (1 to 2 atoms): 8 to 11 s each on 8 vCPUs (AMD EPYC).", "rev-vdW-DF2 relaxation of a clean slab (11 atoms): 16 s on 16 vCPUs (AMD EPYC).", "rev-vdW-DF2 relaxation of whole layers, with the search for lower states, in the DFT code, 4 runs (12 to 14 atoms): 110 to 340 s each on 8 vCPUs (AMD EPYC).", "rev-vdW-DF2 relaxation of whole layers from a shifted start, with no symmetry, in the DFT code, 4 runs (12 to 14 atoms): 77 to 158 s each on 8 vCPUs (AMD EPYC).", "RPBE relaxation of a bulk metal in the DFT code, 2 runs (1 to 2 atoms): 6 to 8 s each on 8 vCPUs (AMD EPYC).", "RPBE relaxation of a clean slab (11 atoms): 14 s on 16 vCPUs (AMD EPYC).", "RPBE relaxation of whole layers, with the search for lower states, in the DFT code, 4 runs (12 to 14 atoms): 109 to 252 s each on 8 vCPUs (AMD EPYC).", "RPBE relaxation of whole layers from a shifted start, with no symmetry, in the DFT code, 4 runs (12 to 14 atoms): 121 to 214 s each on 8 vCPUs (AMD EPYC).", "r²SCAN+rVV10 single point of a clean slab, with the search for lower states, in the DFT code (11 atoms): 66 s on 16 vCPUs (AMD EPYC).", "r²SCAN+rVV10 states of a free atom in the DFT code (1 atoms): 34 s on 8 vCPUs (AMD EPYC).", "PBEsol single point of a clean slab, with the search for lower states, in the DFT code (11 atoms): 39 s on 16 vCPUs (AMD EPYC).", "PBEsol states of a free atom in the DFT code (1 atoms): 11 s on 8 vCPUs (AMD EPYC).", "rev-vdW-DF2 single point of a clean slab, with the search for lower states, in the DFT code (11 atoms): 42 s on 16 vCPUs (AMD EPYC).", "rev-vdW-DF2 states of a free atom in the DFT code (1 atoms): 17 s on 8 vCPUs (AMD EPYC).", "RPBE single point of a clean slab, with the search for lower states, in the DFT code (11 atoms): 42 s on 16 vCPUs (AMD EPYC).", "RPBE states of a free atom in the DFT code (1 atoms): 10 s on 8 vCPUs (AMD EPYC)."]}